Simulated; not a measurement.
{"subject": "Diffusion of Cu as an interstitial along the Σ5 (310)[001] symmetric tilt boundary of TiN (rock salt)", "series": ["Interstitials diffusing along the Σ5 (310)[001] symmetric tilt boundary of TiN (rock salt), in which the moving element changes", "Diffusion of Cu as an interstitial along grain boundaries of TiN (rock salt), in which the boundary changes"], "method": "Plane-wave PAW r²SCAN, at a cutoff of 510 eV, with no spin–orbit coupling, zero-point energy, tunnelling or entropy. The periodic cell has 152 sites and one defect, 7.9 Å from its images. Its size is fixed, as are the atoms at its second boundary, 13.4 Å away. The perfect crystal's cell has 128 sites, and meshes that are about as dense. The perfect crystal's lowest form was also relaxed in r²SCAN in a cell of 432 sites. That changes its lowest energy by -0.12 eV in r²SCAN, and the segregation energies count from there. PBEsol and RPBE take r²SCAN's change. The perfect crystal's barriers are still the smaller cell's. A learned potential proposed the defect's forms and the hops between them, some of several atoms at once, within about 4.5 Å of the boundary. An optimiser of ours then relaxed on r²SCAN's forces the forms that might be lowest, and the forms and saddles of the lowest routes, aiming at 0.03 eV/Å, on 6 k-points and with a Gaussian smearing of 0.25 eV. Those runs had no spin. Each relaxed hop was traced from end to end, in steps that move no atom by more than about 1 Å, so a short one may have no points but its ends and its top. No frequencies were calculated. Each energy is a single point on 36 k-points, with a search for lower electronic states, extrapolated from a smearing of 0.15 eV. There the program solves a few k-points and interpolates to the rest, and the search's trials take a coarser mesh. The other methods are such single points on r²SCAN's deciding structures, on 36 k-points, scaled to their own volume of TiN: PBEsol (480 eV, lengths × 0.9931) and RPBE (480 eV, lengths × 1.01). Lengths, charges and moments are r²SCAN's. A route is a chain of hops that carries Cu on without end, at least partly along the named direction, and its migration barrier is its highest point over that defect's lowest form. Each migration barrier counts from the lowest state in its own cell, so where the boundary binds the mover it can have a higher one than the crystal and still carry more.", "known_errors": "In random cases without a gap, a second search, twice as hard and on another potential, changed the easiest direction's value by 0.03 eV on average (2% of the mean value), and by over 0.1 eV in 4 of 32, and the other direction's by 0.02 eV on average (1% of the mean value), and by over 0.1 eV in 3 of 32. In tests, mostly of metals' grain boundaries, a new search in a cell of about twice the area changed the easiest direction's value by 0.15 eV on average (8% of the mean value), and by over 0.1 eV in 7 of 12, and the other direction's by 0.13 eV on average (6% of the mean value), and by over 0.1 eV in 3 of 11. One ordered boundary or interface at 0 K isn't a real one, which is more disordered and has many routes. ", "lab_check": "Too few measurements could be compared to pass or fail our migration barriers in conducting compounds. The mean error of r²SCAN was 1.56 eV for 3 loosely measured activation energies of guests in films of TiN (205% of their size, with all of ours too high). Such measurements disagree widely, and a film may have open gaps between its grains.", "clean_boundary": {"method": "r²SCAN", "crystal": "rock salt", "sigma": 5, "disorientation_deg": 36.87, "energy_J_m2": 1.994, "excess_volume_A": 0.64, "work_of_separation_J_m2": 2.0, "roomiest_hole_radius_A": 2.1, "roomiest_hole_radius_in_the_bulk_A": 1.83, "repeat_in_coincidence_cells": 1, "found_by": "A search of 609 trials on interatomic potentials, ranked by the learned PET-MAD, varied the grains' slide, the boundary's number of atoms and its repeat, at the crystal's composition. r²SCAN relaxed the lowest candidates, and this is the lowest of those that ended soundly, or the simplest that ties with it. Another form lies within 3% of its energy."}, "doubts": ["Some of these results are doubtful; see the notes after them."], "in_the_perfect_crystal": [{"defect": "Cu as an interstitial", "searched": {"PET-MAD": {"starts": 18, "forms": 1, "paths": 4}, "r²SCAN": {"forms": 1, "paths": 1}}, "forms": [{"form": "A", "Cu": {"neighbours_A": {"N": [1.92, 1.92, 1.92, 1.92], "Ti": [2.2, 2.2, 2.2, 2.2]}, "next_atom_beyond_those_A": 3.54, "Voronoi_volume_A3": 7.3, "Bader_charge_e": 0.48}, "over_the_lowest_form_eV": {"r²SCAN": 0.0}}], "main_hops": [{"hop": 1, "between_forms": ["A", "A"], "atoms_that_move_A": [["Cu", 2.12]], "Cu_at_the_top": {"neighbours_A": {"N": [1.77, 1.77], "Ti": [2.09, 2.09]}, "next_atom_beyond_those_A": 2.59, "Voronoi_volume_A3": 8.4, "Bader_charge_e": 0.37}, "top_over_its_two_ends_eV": {"r²SCAN": [1.21, 1.21]}, "top_over_the_lowest_form_eV": {"r²SCAN": 1.21}}], "lowest_route_in_any_direction": {"hops_in_a_repeat": 2, "repeat_A": 3.0, "highest_hop": 1, "migration_barrier_eV": {"r²SCAN": 1.21, "PBEsol": 1.27, "RPBE": 1.08}}}], "at_the_boundary": [{"defect": "Cu as an interstitial", "searched": {"PET-MAD": {"starts": 75, "forms": 10, "paths": 40}, "r²SCAN": {"forms": 1, "paths": 2, "further_tops_looked_at": 1}}, "forms": [{"form": "A", "Cu": {"height_A": 0.62, "neighbours_A": {"N": [1.84, 1.92, 1.97]}, "next_atom_beyond_those_A": 2.33, "Voronoi_volume_A3": 10.2, "Bader_charge_e": 0.13}, "over_the_lowest_form_eV": {"r²SCAN": 0.0}}], "main_hops": [{"hop": 1, "between_forms": ["A", "A"], "atoms_that_move_A": [["Cu", 4.23]], "Cu_at_the_top": {"height_A": 0.0, "neighbours_A": {"N": [1.78]}, "next_atom_beyond_those_A": 2.15, "Voronoi_volume_A3": 11.8, "Bader_charge_e": -0.16}, "top_over_its_two_ends_eV": {"r²SCAN": [2.35, 2.35]}, "top_over_the_lowest_form_eV": {"r²SCAN": 2.35}}, {"hop": 2, "between_forms": ["A", "A"], "atoms_that_move_A": [["Cu", 3.57]], "Cu_at_the_top": {"height_A": 0.36, "neighbours_A": {"N": [1.79, 1.91, 2.18], "Ti": [2.2, 2.22, 2.4]}, "next_atom_beyond_those_A": 3.15, "Voronoi_volume_A3": 11.1, "Bader_charge_e": 0.17}, "top_over_its_two_ends_eV": {"r²SCAN": [2.84, 2.84]}, "top_over_the_lowest_form_eV": {"r²SCAN": 2.84}}], "lowest_route_along_[001]": {"hops_in_a_repeat": 1, "repeat_A": {"[001]": 4.23, "[1-30]": 0.0}, "highest_hop": 1, "migration_barrier_eV": {"r²SCAN": 2.35, "PBEsol": 2.69, "RPBE": 2.25}}, "lowest_route_along_[1-30]": {"hops_in_a_repeat": 2, "repeat_A": {"[001]": 0.0, "[1-30]": 6.69}, "highest_hop": 2, "migration_barrier_eV": {"r²SCAN": 2.84, "PBEsol": 3.09, "RPBE": 2.54}}}], "result": {"in the perfect crystal": {"migration_barrier_eV": {"r²SCAN": 1.21, "PBEsol": 1.27, "RPBE": 1.08}}, "along [001]": {"migration_barrier_eV": {"r²SCAN": 2.35, "PBEsol": 2.69, "RPBE": 2.25}}, "along [1-30]": {"migration_barrier_eV": {"r²SCAN": 2.84, "PBEsol": 3.09, "RPBE": 2.54}}, "segregation_energy_eV_negative_if_bound": {"r²SCAN": -5.65, "PBEsol": -5.85, "RPBE": -5.35}, "easiest_top_over_the_lowest_state_in_the_perfect_crystal_eV": {"r²SCAN": -3.3, "PBEsol": -3.16, "RPBE": -3.1}, "easiest_direction_less_the_perfect_crystal_eV": {"r²SCAN": 1.14, "PBEsol": 1.42, "RPBE": 1.17}, "agreement": "The methods agree on the sign. In r²SCAN, PBEsol and RPBE the migration barrier is higher along the boundary. They span 0.28 eV, or 20% of the largest.", "with_the_segregation_energy_counted": {"about": "That difference plus the segregation energy is the change in the activation energy of the flux that this defect carries, while it's dilute and in equilibrium with the perfect crystal. A strongly bound one soon fills its sites, and then gains less. Another defect may carry more.", "easiest_direction_less_the_perfect_crystal_eV": {"r²SCAN": -4.51, "PBEsol": -4.43, "RPBE": -4.18}, "agreement": "The methods agree on the sign. In r²SCAN, PBEsol and RPBE that flux has a lower activation energy along the boundary. They span 0.33 eV, or 7% of the largest."}, "log10_rates": {"about": "The common logarithm of (kT/h) exp(−E/kT), per second, with that migration barrier as E. The prefactor is assumed, and entropies and correlation are left out, so it may be off by a few powers of ten. It's for a defect that is already there.", "at_100_C": {"easiest direction": {"r²SCAN": -18.8, "PBEsol": -23.4, "RPBE": -17.5, "spread": 5.9}, "perfect crystal": {"r²SCAN": -3.5, "PBEsol": -4.3, "RPBE": -1.7, "spread": 2.6}}, "at_400_C": {"easiest direction": {"r²SCAN": -4.4, "PBEsol": -7.0, "RPBE": -3.7, "spread": 3.3}, "perfect crystal": {"r²SCAN": 4.1, "PBEsol": 3.6, "RPBE": 5.1, "spread": 1.5}}}}, "structures": {"of": "Cu as an interstitial, at the boundary, relaxed in r²SCAN", "cell_A": [[4.2322, 6.6917, 0.0], [-4.2322, 6.6917, 0.0], [0.0, 0.0, 26.7021]], "boundary_at_z_A": 13.35, "symbols": "N Ti Ti N N Ti Ti N N Ti Ti N N Ti Ti N N Ti Ti N N Ti N Ti Ti N N Ti Ti N N Ti N Ti Ti N N Ti Ti N N Ti N Ti Ti N N Ti Ti N N Ti Ti N N Ti Ti N N Ti N Ti Ti N N Ti Ti N N Ti N Ti Ti N N Ti Ti N N Ti N Ti Ti N N Ti Ti N N Ti N Ti Ti N N Ti Ti N N Ti N Ti Ti N N Ti Ti N N Ti N Ti Ti N N Ti Ti N N Ti Ti N N Ti Ti N N Ti N Ti Ti N N Ti Ti N N Ti N Ti Ti N N Ti Ti N N Ti N Ti Ti N Cu", "lowest_form_A": [[2.12, 6.31, 0.65], [0.0, 6.26, 0.69], [2.12, 4.11, 1.06], [0.0, 4.24, 1.18], [0.0, 0.9, 25.52], [2.12, 0.76, 25.64], [0.0, 2.92, 26.01], [2.12, 2.97, 26.06], [2.12, 13.0, 0.65], [0.0, 12.96, 0.69], [2.12, 10.8, 1.06], [0.0, 10.93, 1.18], [0.0, 7.59, 25.52], [2.12, 7.46, 25.64], [0.0, 9.61, 26.01], [2.12, 9.66, 26.06], [2.12, 2.33, 2.09], [0.0, 2.37, 2.13], [2.12, 0.33, 2.56], [0.0, 0.31, 2.58], [2.12, 4.98, 3.26], [-0.0, 4.99, 3.27], [0.0, 2.98, 4.0], [2.12, 3.0, 4.03], [0.0, 0.93, 4.62], [2.12, 0.96, 4.63], [-0.0, 5.63, 5.29], [2.12, 5.66, 5.33], [-0.01, 3.62, 5.96], [2.12, 3.64, 5.99], [-0.0, 1.62, 6.65], [2.12, 1.62, 6.65], [2.12, 6.3, 7.29], [0.0, 6.3, 7.32], [2.12, 4.28, 7.94], [-0.0, 4.3, 8.0], [2.12, 2.29, 8.64], [0.0, 2.32, 8.68], [2.12, 0.23, 9.24], [-0.0, 0.26, 9.29], [2.12, 4.95, 10.02], [-0.02, 4.93, 10.04], [0.0, 2.94, 10.71], [2.12, 3.01, 10.6], [-0.04, 0.87, 11.18], [2.12, 0.81, 11.1], [0.01, 5.69, 12.19], [2.12, 5.89, 12.33], [0.05, 3.6, 12.66], [2.12, 3.64, 12.71], [2.12, 0.24, 14.0], [-0.02, 0.5, 14.04], [2.12, 2.65, 14.84], [-0.01, 2.52, 14.63], [2.12, 4.46, 15.51], [-0.03, 4.39, 15.56], [2.11, 6.4, 15.98], [-0.0, 6.44, 15.97], [2.12, 1.75, 16.69], [-0.03, 1.73, 16.67], [-0.0, 3.74, 17.42], [2.12, 3.76, 17.48], [-0.0, 5.79, 18.03], [2.12, 5.77, 18.05], [-0.0, 1.07, 18.71], [2.12, 1.06, 18.7], [-0.01, 3.07, 19.38], [2.12, 3.05, 19.42], [-0.0, 5.07, 20.06], [2.12, 5.07, 20.05], [2.12, 0.39, 20.69], [0.0, 0.37, 20.74], [2.12, 2.39, 21.37], [-0.0, 2.37, 21.4], [2.12, 4.37, 22.06], [-0.0, 4.34, 22.08], [2.12, 6.41, 22.67], [-0.0, 6.39, 22.69], [2.12, 1.69, 23.43], [0.0, 1.69, 23.41], [0.0, 3.69, 24.13], [2.12, 3.71, 24.14], [0.0, 5.75, 24.56], [2.12, 5.71, 24.6], [2.12, 9.02, 2.09], [-0.0, 9.06, 2.13], [2.12, 7.02, 2.57], [0.0, 7.0, 2.58], [2.12, 11.67, 3.26], [0.0, 11.68, 3.27], [-0.0, 9.67, 4.0], [2.12, 9.69, 4.03], [-0.0, 7.62, 4.62], [2.12, 7.65, 4.64], [-0.0, 12.32, 5.3], [2.12, 12.35, 5.33], [0.01, 10.32, 5.96], [2.12, 10.33, 6.0], [0.0, 8.31, 6.65], [2.12, 8.31, 6.65], [2.12, 12.98, 7.29], [-0.01, 12.99, 7.32], [2.12, 10.96, 7.96], [0.0, 10.99, 8.0], [2.12, 8.97, 8.67], [-0.0, 9.01, 8.68], [2.12, 6.91, 9.26], [0.0, 6.95, 9.29], [2.12, 11.63, 10.05], [0.01, 11.63, 10.04], [-0.0, 9.63, 10.72], [2.12, 9.61, 10.75], [0.04, 7.56, 11.18], [2.12, 7.59, 11.22], [-0.01, 12.38, 12.19], [2.11, 12.41, 12.24], [-0.05, 10.29, 12.66], [2.12, 10.32, 12.7], [2.12, 7.12, 14.0], [0.02, 7.2, 14.04], [2.12, 9.3, 14.48], [0.0, 9.21, 14.63], [2.12, 11.09, 15.48], [0.02, 11.08, 15.56], [2.12, 13.08, 15.96], [0.0, 13.13, 15.97], [2.12, 8.44, 16.68], [0.02, 8.43, 16.67], [0.0, 10.43, 17.42], [2.12, 10.42, 17.45], [0.0, 12.48, 18.03], [2.12, 12.45, 18.04], [0.0, 7.76, 18.71], [2.12, 7.74, 18.73], [0.0, 9.76, 19.38], [2.12, 9.74, 19.41], [0.0, 11.76, 20.06], [2.12, 11.76, 20.05], [2.12, 7.08, 20.7], [-0.0, 7.06, 20.74], [2.12, 9.09, 21.37], [0.0, 9.06, 21.4], [2.12, 11.06, 22.06], [0.0, 11.03, 22.08], [2.12, 13.1, 22.67], [0.0, 13.08, 22.69], [2.12, 8.38, 23.43], [-0.0, 8.39, 23.41], [-0.0, 10.38, 24.13], [2.12, 10.39, 24.14], [0.0, 12.44, 24.56], [2.12, 12.4, 24.6], [2.12, 1.67, 12.73]], "top_of_the_easiest_route_A": [[2.12, 6.31, 0.65], [0.0, 6.26, 0.69], [2.12, 4.11, 1.06], [0.0, 4.24, 1.18], [0.0, 0.9, 25.52], [2.12, 0.76, 25.64], [0.0, 2.92, 26.01], [2.12, 2.97, 26.06], [2.12, 13.0, 0.65], [0.0, 12.96, 0.69], [2.12, 10.8, 1.06], [0.0, 10.93, 1.18], [0.0, 7.59, 25.52], [2.12, 7.46, 25.64], [0.0, 9.61, 26.01], [2.12, 9.66, 26.06], [2.12, 2.34, 2.09], [-0.0, 2.38, 2.13], [2.12, 0.34, 2.56], [0.0, 0.32, 2.57], [2.12, 5.0, 3.26], [0.0, 5.01, 3.27], [0.0, 3.0, 4.0], [2.12, 3.02, 4.03], [0.0, 0.95, 4.62], [2.12, 0.98, 4.63], [0.0, 5.66, 5.29], [2.12, 5.69, 5.32], [0.0, 3.66, 5.96], [2.12, 3.68, 6.0], [0.0, 1.66, 6.64], [2.12, 1.66, 6.64], [2.12, 6.33, 7.28], [0.0, 6.34, 7.31], [2.12, 4.32, 7.96], [0.0, 4.34, 7.98], [2.12, 2.34, 8.66], [0.0, 2.37, 8.65], [2.12, 0.31, 9.24], [0.0, 0.32, 9.28], [2.12, 5.01, 10.02], [0.0, 4.98, 10.05], [0.0, 3.0, 10.71], [2.12, 2.98, 10.76], [0.0, 0.97, 11.15], [2.12, 0.98, 11.18], [0.0, 5.66, 12.01], [2.14, 5.87, 12.16], [0.0, 3.65, 12.7], [2.12, 3.72, 12.7], [2.15, 0.11, 13.98], [0.0, 0.34, 14.0], [2.09, 2.69, 14.53], [0.0, 2.41, 14.53], [2.11, 4.36, 15.54], [-0.0, 4.26, 15.56], [2.08, 6.38, 15.93], [0.0, 6.34, 16.04], [2.13, 1.71, 16.64], [0.0, 1.68, 16.62], [0.0, 3.67, 17.46], [2.1, 3.68, 17.47], [0.0, 5.74, 18.06], [2.11, 5.72, 18.05], [0.0, 1.03, 18.7], [2.12, 1.0, 18.73], [0.0, 3.02, 19.39], [2.12, 3.01, 19.42], [0.0, 5.02, 20.07], [2.12, 5.02, 20.07], [2.12, 0.35, 20.7], [0.0, 0.34, 20.74], [2.12, 2.36, 21.38], [0.0, 2.33, 21.41], [2.12, 4.34, 22.07], [0.0, 4.31, 22.08], [2.12, 6.38, 22.67], [0.0, 6.37, 22.7], [2.12, 1.66, 23.44], [0.0, 1.67, 23.43], [0.0, 3.68, 24.13], [2.12, 3.69, 24.14], [0.0, 5.73, 24.57], [2.12, 5.7, 24.61], [2.12, 9.04, 2.09], [-0.0, 9.07, 2.14], [2.12, 7.03, 2.56], [0.0, 7.01, 2.57], [2.12, 11.69, 3.26], [0.0, 11.7, 3.27], [0.0, 9.7, 4.0], [2.12, 9.72, 4.03], [0.0, 7.64, 4.62], [2.12, 7.67, 4.63], [0.0, 12.36, 5.3], [2.12, 12.38, 5.32], [0.0, 10.35, 5.96], [2.12, 10.37, 6.0], [0.0, 8.35, 6.64], [2.12, 8.35, 6.64], [2.12, 13.02, 7.28], [0.0, 13.04, 7.32], [2.12, 11.01, 7.96], [0.0, 11.04, 7.99], [2.12, 9.04, 8.66], [0.0, 9.06, 8.67], [2.11, 7.0, 9.24], [0.0, 6.99, 9.25], [2.11, 11.7, 10.02], [0.0, 11.71, 10.01], [0.0, 9.72, 10.71], [2.12, 9.67, 10.76], [0.0, 7.64, 11.13], [2.11, 7.68, 11.18], [0.0, 12.52, 12.09], [2.09, 12.56, 12.16], [0.0, 10.58, 12.62], [2.11, 10.41, 12.7], [2.08, 6.81, 13.98], [-0.0, 6.26, 13.95], [2.14, 9.38, 14.53], [0.0, 9.47, 14.72], [2.12, 11.05, 15.54], [-0.0, 11.12, 15.62], [2.15, 13.07, 15.93], [0.0, 13.13, 15.98], [2.1, 8.4, 16.64], [0.0, 8.39, 16.68], [0.0, 10.39, 17.44], [2.13, 10.37, 17.47], [0.0, 12.44, 18.07], [2.12, 12.41, 18.05], [0.0, 7.72, 18.7], [2.12, 7.69, 18.73], [0.0, 9.71, 19.38], [2.11, 9.7, 19.42], [0.0, 11.72, 20.07], [2.11, 11.72, 20.07], [2.12, 7.04, 20.7], [0.0, 7.03, 20.72], [2.12, 9.05, 21.38], [0.0, 9.03, 21.41], [2.12, 11.03, 22.07], [0.0, 11.01, 22.08], [2.12, 13.07, 22.67], [0.0, 13.06, 22.7], [2.12, 8.36, 23.44], [0.0, 8.36, 23.43], [0.0, 10.37, 24.13], [2.12, 10.38, 24.14], [0.0, 12.42, 24.56], [2.12, 12.39, 24.61], [4.23, 1.64, 13.35]]}, "notes_on_the_results": {"doubts": ["For Cu as an interstitial, at the boundary: at its highest point along [1-30] the two sides have sheared by 0.4 Å, which one defect couldn't do to a wide boundary, so that barrier may depend on the cell's width."]}, "run_times": ["search for forms and paths on the learned potential PET-MAD (153 atoms): 1,965 s on 16 vCPUs (AMD EPYC).", "r²SCAN relaxations of forms, paths and saddles in the DFT code, 5 runs (129 to 153 atoms): 523 to 1,927 s each on 8 vCPUs (AMD EPYC, Intel Xeon).", "search for forms and paths on the learned potential PET-MAD, 5 runs (129 to 153 atoms): 2 to 394 s each on 8 vCPUs (AMD EPYC, Intel Xeon).", "r²SCAN single point, with a search for lower electronic states, in the DFT code, 5 runs (129 to 153 atoms): 34 to 48 s each on one H200.", "PBEsol stresses of the perfect crystal, for its lattice, in the DFT code (2 atoms): 5 s on 16 vCPUs (AMD EPYC).", "PBEsol single point, with a search for lower electronic states, in the DFT code, 5 runs (129 to 153 atoms): 22 to 25 s each on one H200.", "RPBE stresses of the perfect crystal, for its lattice, in the DFT code (2 atoms): 5 s on 16 vCPUs (AMD EPYC).", "RPBE single point, with a search for lower electronic states, in the DFT code, 5 runs (129 to 153 atoms): 18 to 31 s each on one H200.", "r²SCAN single point, with a search for lower electronic states, in the DFT code, 2 runs (128 to 152 atoms): 316 to 600 s each on 16 vCPUs (AMD EPYC).", "PBEsol single point, with a search for lower electronic states, in the DFT code, 2 runs (128 to 152 atoms): 151 to 347 s each on 16 vCPUs (AMD EPYC).", "RPBE single point, with a search for lower electronic states, in the DFT code, 2 runs (128 to 152 atoms): 141 to 306 s each on 16 vCPUs (AMD EPYC).", "r²SCAN relaxation (129 atoms): 110 s on 8 vCPUs (AMD EPYC).", "r²SCAN single point, with a search for lower electronic states, in the DFT code, 3 runs (129 to 433 atoms): 32 to 142 s each on one H100.", "r²SCAN relaxation (433 atoms): 33 s on one H100."]}